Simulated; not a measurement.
{"formula": "Fr2RbNbTe4", "space_group": "I-42m", "property": "Bader charges", "method": {"name": "r²SCAN+rVV10, with Bader's analysis of the density", "program": "our DFT code", "known_error": "In our tests on over 100 crystals, our DFT code's and VASP's mean charges of an element differed by 0.01 e in the median, and by about 0.3 e at most, in perchlorates, where our DFT code's match a calculation with all the electrons."}, "notes": ["A Bader charge is not an oxidation state: in a salt it's usually smaller, and in an alloy it also counts how the atoms share the space.", "Our own script averages the atoms' charges, and gives any maximum of the density on a bond between two like atoms of a non-metal or metalloid to those atoms.", "The values leave out spin–orbit coupling.", "The remaining notes are on the crystal's structure and ground state.", "Nearly all the compounds of Fr from which the hull is built are copies of like elements' compounds, so a missing competing phase is likelier than usual.", "The gap in r²SCAN+rVV10 is typically 20 to 30% too narrow, by our tests.", "With spin–orbit coupling a gap in r²SCAN+rVV10 is usually too narrow, so it needn't be nearer the real one than the gap without."], "values": {"mean_charges_e": {"Fr": 0.77, "Rb": 0.8, "Nb": 1.39, "Te": -0.94}, "mean_basin_volumes_Å3": {"Fr": 45.8, "Rb": 32.3, "Nb": 18.6, "Te": 57.7}}, "structure": {"cell": {"a": 9.26, "c": 8.705}, "sites": [["Fr", "4c", 0, 0.5, 0], ["Rb", "2a", 0, 0, 0], ["Nb", "2b", 0, 0, 0.5], ["Te", "8i", 0.1638, 0.1638, 0.3253]], "relaxed_in": "r²SCAN+rVV10", "starting_structure": "a guess, made by putting other elements into another crystal's structure, with its cell estimated from like compounds, by learned potentials and a fit to DFT's volumes"}, "ground_state": {"method": "r²SCAN+rVV10", "program": "our DFT code", "energy_above_hull_meV_per_atom": 13, "magnetic_order": "none"}, "run_times": {"this_property": ["Our DFT code, r²SCAN+rVV10 single point with Bader charges (8 atoms, 5×5×5 k-mesh): 44 s on 4 vCPUs (Intel Xeon)."]}}